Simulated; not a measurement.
{"formula": "Gd2ZnO4", "space_group": "C2/m", "property": "pair of antisites", "of": {"defect": "Gd and Zn on each other's sites", "charge": 0}, "method": {"name": "r²SCAN supercell, relaxed in a fixed cell", "program": "dft", "known_error": "It wasn't checked against measurement; in our tests larger cells changed it by up to 0.52 eV, and may change it by more where the two atoms aren't neighbours or leave their sites."}, "notes": ["Two nearby atoms of unlike elements, from among Gd and Zn, were exchanged in an antiferromagnetic supercell of 84 atoms that repeats every 10.5 Å, and all atoms were relaxed in the fixed cell.", "Only the neutral defect was calculated, though in a crystal with a gap a charged one may cost less.", "An element's sites are numbered in the order in which the structure lists them.", "The remaining notes are on the crystal's structure and ground state.", "The gap in r²SCAN is typically 20 to 30% too narrow, by our tests.", "r²SCAN can choose the wrong magnetic order, or give one to a crystal that really has none."], "caution": "The crystal's structure or ground state is in some doubt; see the notes after the results.", "structure": {"cell": {"a": 13.507, "b": 3.605, "c": 9.823, "beta": 120.53}, "sites": [["Gd", "4i", 0.1136, 0, 0.4515], ["Gd", "4i", 0.3444, 0, 0.1867], ["Zn", "4i", 0.3458, 0, 0.7865], ["O", "4i", 0.0796, 0, 0.6546], ["O", "4i", 0.2551, 0, 0.3655], ["O", "4i", 0.2966, 0, 0.9298], ["O", "4i", 0.4525, 0, 0.7212]], "relaxed_in": "r²SCAN", "starting_structure": "a guess, made by putting other elements into another crystal's structure, and relaxing or resizing it with learned potentials"}, "values": {"energy_to_exchange_two_nearby_atoms_eV": 1.98}, "ground_state": {"method": "r²SCAN", "program": "dft", "energy_above_hull_meV_per_atom": 53, "magnetic_order": "antiferromagnetic", "kind_of_order_is_decided_in_this_method": false}, "notes_on_the_results": {"notes": ["The cheapest pair is Gd1–Zn (3.19 Å), whose exchange takes 1.98 eV.", "The mean distance to the atoms that were nearest to each site goes from 2.38 to 2.46 Å with Zn on Gd1's site (7 O, which end at 1.95 to 3.20 Å) and from 1.84 to 2.16 Å with Gd on Zn's site (2 O). Those atoms are each site's nearest before the swap, and needn't be so afterwards. The distances that shorten by 0.4 Å or more, to under 3.6 Å, are 1 Gd–O from 3.14 to 2.45 Å, 1 Gd–Zn from 3.69 to 3.27 Å, 1 Zn–Zn from 3.61 to 3.09 Å and 1 O–O from 3.93 to 3.53 Å.", "The exchanged atoms' moments: Gd +6.8 μB, against +6.8 on its own site. Each is counted in a sphere whose size follows the atom's shortest bond, so part of a change can come from that. The crystal's gap in r²SCAN is 3.45 eV, and the swap leaves no level deep in it, and no free electrons or holes.", "A learned potential (PET-OMat) gave DFT its first guesses, and found no other low minimum by pushing the atoms around this pair, leaving aside any in which it goes back. Also relaxed: Gd2–Zn (3.26 Å), 0.08 eV higher; Gd1–Zn (3.21 Å), 0.47 eV higher.", "The remaining notes are on the crystal's structure and ground state.", "The magnetic order is undecided, since the lowest states are too close to rank with confidence."]}, "run_times": {"this_property": ["The learned potential PET-OMat, relaxations of a supercell with an antisite pair (84 atoms, 3 defect positions): 2.2 min on 16 vCPUs (AMD EPYC).", "r²SCAN relaxation in a fixed cell, 4 runs (84 atoms, 6 k-points, spin-polarised): from 89 s to 1.8 min (both of those: 5 steps) on 16 vCPUs (AMD EPYC), summing to 6.5 min.", "r²SCAN single point, 7 runs (spin-polarised): from 16 s (28 atoms, 54 k-points) to 2.8 min (84 atoms, 18 k-points) on 16 vCPUs (AMD EPYC), summing to 8.4 min.", "Together these used 4.5 vCPU-hours.", "Its runs, timed or not, include those on the perfect crystal."]}}